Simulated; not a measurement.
{"material": "amorphous Si₆₈Y₂₅Al₇ oxide", "family": "silicate, aluminate and oxynitride glasses", "design": {"Al": 7, "Mg": 0, "Sr": 0, "La": 0, "Y": 25, "Sc": 0, "Ta": 0, "Ti": 0, "nitrogen": 0}, "nominal_atomic_percent": {"Si": 23.94, "Y": 8.8, "Al": 2.46, "O": 64.79}, "method": "One small cell of this glass, which a learned potential quenched from the melt. r²SCAN in the DFT code relaxed the atoms without spin, in a cell whose volume the potential had set, and HSE06 was run on the result. A gap lies between a cell's highest filled and lowest empty levels at Γ, so tail and defect states count. The formation energy is from the elements' crystals and O₂ and N₂ molecules, with no correction. The quench is many orders of magnitude faster than any real melt's, and the glass has no hydrogen or pores, so a deposited film may be denser or lighter. This composition may crystallise or unmix when it is really melted.", "check_against_measurements": "None of these values has been checked against measurements.", "atoms_in_the_cell": {"Al": 2, "O": 53, "Si": 19, "Y": 8}, "shows_crystalline_order": false, "formation_energy_ev_per_atom": -3.159, "r2scan_gap_ev": 4.867, "hse06_gap_ev": 5.953, "relaxation": {"converged": true, "steps": 6, "energy_change_ev": -0.1, "largest_force_left_ev_per_angstrom": 0.058}, "structure_from_the_learned_potential": {"cubic_cell_side_angstrom": 10.558, "positions_angstrom": {"Al": [[0.937, 6.735, 2.32], [8.445, 5.863, 4.665]], "O": [[2.364, 10.217, 8.885], [3.854, 8.504, 7.1], [10.103, 0.07, 3.26], [5.941, 8.672, 5.548], [1.156, 6.673, 6.68], [1.108, 6.271, 3.978], [2.077, 10.35, 2.913], [4.088, 7.17, 9.951], [0.163, 5.377, 1.314], [4.536, 6.44, 5.419], [8.325, 7.501, 5.268], [1.76, 4.371, 5.692], [6.473, 7.819, 10.114], [3.191, 2.425, 6.653], [8.583, 1.501, 1.357], [0.892, 10.51, 0.698], [2.357, 1.959, 10.364], [7.687, 8.851, 7.477], [5.217, 7.25, 1.794], [8.851, 9.054, 9.761], [0.458, 2.31, 6.803], [3.533, 8.654, 4.423], [5.612, 5.163, 0.101], [6.913, 5.054, 4.973], [7.737, 2.011, 7.966], [6.454, 1.967, 3.73], [8.621, 6.647, 0.403], [5.526, 10.519, 2.469], [1.574, 2.01, 4.501], [3.552, 10.045, 0.45], [3.943, 1.015, 4.229], [2.394, 6.969, 1.323], [8.342, 4.138, 1.193], [6.541, 6.57, 7.029], [6.097, 0.163, 9.163], [10.128, 9.793, 7.36], [2.725, 4.849, 10.283], [5.064, 2.458, 8.533], [6.782, 2.536, 10.325], [1.606, 7.036, 9.221], [7.819, 0.212, 5.028], [7.843, 8.879, 1.618], [5.798, 1.827, 6.151], [0.375, 8.367, 2.208], [4.497, 2.472, 2.023], [5.071, 4.309, 6.743], [9.765, 7.307, 8.167], [0.268, 4.826, 8.509], [8.493, 2.548, 5.503], [9.456, 2.931, 9.791], [9.805, 5.157, 5.631], [1.661, 10.354, 5.545], [8.85, 5.943, 3.007]], "Si": [[8.317, 2.725, 0.399], [2.658, 6.465, 10.375], [6.527, 1.667, 8.922], [0.808, 5.634, 5.393], [0.601, 9.941, 2.225], [2.263, 0.312, 10.399], [4.419, 8.071, 5.606], [2.392, 0.567, 4.317], [5.464, 6.717, 0.322], [9.062, 5.534, 1.494], [7.172, 7.92, 6.282], [4.748, 2.757, 6.94], [5.041, 1.396, 3.059], [5.775, 5.547, 5.984], [1.761, 2.794, 5.953], [9.125, 8.823, 8.194], [0.499, 6.367, 8.188], [7.14, 1.695, 5.218], [7.978, 8.14, 0.239]], "Y": [[3.999, 8.894, 2.336], [9.987, 0.646, 5.502], [0.863, 3.636, 10.38], [9.249, 3.442, 7.43], [4.497, 3.351, 0.115], [4.61, 9.271, 9.105], [1.701, 9.033, 7.214], [7.836, 0.066, 2.713]]}}, "structure_relaxed_by_dft": {"cubic_cell_side_angstrom": 10.558, "positions_angstrom": {"Al": [[0.902, 6.744, 2.305], [8.442, 5.878, 4.651]], "O": [[2.357, 10.214, 8.887], [3.864, 8.514, 7.106], [10.096, 0.088, 3.262], [5.947, 8.649, 5.529], [1.166, 6.695, 6.669], [1.096, 6.294, 3.973], [2.083, 10.366, 2.917], [4.089, 7.151, 9.964], [0.141, 5.367, 1.304], [4.532, 6.438, 5.441], [8.352, 7.508, 5.287], [1.777, 4.394, 5.681], [6.479, 7.805, 10.113], [3.187, 2.437, 6.648], [8.603, 1.489, 1.326], [0.889, 10.517, 0.71], [2.353, 1.959, 10.358], [7.691, 8.863, 7.481], [5.242, 7.253, 1.796], [8.855, 9.042, 9.768], [0.453, 2.326, 6.775], [3.517, 8.64, 4.447], [5.634, 5.155, 0.112], [6.925, 5.06, 5.011], [7.718, 2.015, 7.954], [6.464, 1.966, 3.708], [8.603, 6.612, 0.382], [5.532, 10.503, 2.473], [1.609, 2.042, 4.486], [3.558, 10.056, 0.45], [3.958, 0.998, 4.236], [2.373, 6.989, 1.325], [8.294, 4.121, 1.236], [6.545, 6.584, 7.041], [6.113, 0.15, 9.17], [10.135, 9.781, 7.367], [2.713, 4.845, 10.324], [5.05, 2.424, 8.53], [6.765, 2.509, 10.332], [1.616, 7.028, 9.218], [7.816, 0.218, 5.008], [7.873, 8.824, 1.632], [5.796, 1.836, 6.133], [0.35, 8.383, 2.216], [4.476, 2.434, 2.014], [5.079, 4.313, 6.777], [9.774, 7.295, 8.166], [0.282, 4.822, 8.487], [8.487, 2.542, 5.501], [9.416, 2.984, 9.785], [9.809, 5.168, 5.631], [1.652, 10.38, 5.533], [8.866, 5.987, 2.996]], "Si": [[8.297, 2.726, 0.406], [2.657, 6.466, 10.387], [6.528, 1.653, 8.925], [0.804, 5.653, 5.385], [0.604, 9.953, 2.24], [2.259, 0.309, 10.407], [4.424, 8.068, 5.612], [2.403, 0.59, 4.311], [5.472, 6.709, 0.327], [9.036, 5.518, 1.498], [7.184, 7.922, 6.283], [4.752, 2.756, 6.942], [5.051, 1.383, 3.056], [5.771, 5.555, 6.01], [1.763, 2.816, 5.938], [9.129, 8.813, 8.197], [0.526, 6.366, 8.181], [7.133, 1.693, 5.195], [7.985, 8.118, 0.241]], "Y": [[4.009, 8.87, 2.352], [9.952, 0.643, 5.479], [0.854, 3.625, 10.368], [9.224, 3.461, 7.418], [4.505, 3.351, 0.126], [4.627, 9.258, 9.131], [1.726, 9.062, 7.191], [7.83, 0.043, 2.677]]}}, "run_times": ["a learned potential's quench at 7 K/ps in LAMMPS, 4 melts to a run, 4 runs (398 to 403 atoms): 3,030 to 3,310 s each on 4 vCPUs (AMD EPYC).", "a learned potential's quench of 6 small cells in LAMMPS (82 atoms): 284 s on 4 vCPUs (AMD EPYC).", "r²SCAN relaxation, 6 runs (77 to 82 atoms): 20 to 55 s each on 16 vCPUs (AMD EPYC, Intel Xeon).", "r²SCAN single point, 6 runs (77 to 82 atoms): 7 to 10 s each on 16 vCPUs (AMD EPYC, Intel Xeon).", "HSE06 single point, 6 runs (77 to 82 atoms): 11 to 27 s each on 16 vCPUs (AMD EPYC)."]}